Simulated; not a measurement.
{"series": "Pairs of N on a site of O with a defect on a site of O in bixbyite In2O3, at the charge +2", "what_changes": "the partner", "about": "These values are gathered from the members' own records, and the series may have further members that aren't given here. A pair of members is compared in the methods that have both. The methods disagree on it if two put it in opposite orders, each by more than any stated margin, and it's otherwise too close to tell if one is within that margin. Signs are counted likewise. A percentage is null where the mean size is within the margin. Agreement between methods doesn't show that they're right.", "quantities": [{"quantity": "the relaxation volume with the Fermi level tied to the conduction band's edge, in Å³", "methods_and_checks": ["Plane-wave PAW DFT, from supercells' stresses, with each method on its own lattice. Against measurements, and as a share of their mean size, HSE06 missed the volumes of 12 dopants in Si, Ge, GaAs and diamond by 20% on average, the pressure shifts of 16 levels in Si, Ge, GaAs and InP by 19%, and the traceless dipoles of 6 defects in Si and diamond by 26%, with every clear sign right. Most of those levels' shifts are largely the band's own. No other host was checked, and so no oxide or nitride."], "members": [{"member": "F on a site of O", "note": "In the search this pair lay above its separated parts at every Fermi level, so it isn't bound, and would last only while they can't move.", "HSE06": 17.3, "DD-r²SCAN": 16.4, "r²SCAN": 16.4}, {"member": "N on a site of O", "HSE06": 19.4, "DD-r²SCAN": 18.6, "r²SCAN": 18.5}], "agreement": {"margin": 0.7, "all methods": {"on_each_member's_sign": {"agree": 2, "disagree": 0}, "on_each_pair's_order": {"agree": 1, "disagree": 0}}, "DD-r²SCAN against HSE06": {"on_each_member's_sign": {"agree": 2, "disagree": 0}, "on_each_pair's_order": {"agree": 1, "disagree": 0}, "mean_difference": -0.85, "mean_absolute_difference_as_percent_of_the_mean_size": 4.6, "mean_absolute_difference_in_changes_between_members_as_percent_of_their_mean_size": 4.8}, "r²SCAN against HSE06": {"on_each_member's_sign": {"agree": 2, "disagree": 0}, "on_each_pair's_order": {"agree": 1, "disagree": 0}, "mean_difference": -0.9, "mean_absolute_difference_as_percent_of_the_mean_size": 4.9, "mean_absolute_difference_in_changes_between_members_as_percent_of_their_mean_size": 0.0}}}]}